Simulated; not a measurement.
{"series": "Adsorption of BF3 on bare oxides", "what_changes": "the oxide", "about": "These values are gathered from the members' own records, and the series may have further members that aren't given here. A pair of members is compared in the methods that have both. The methods disagree on it if two put it in opposite orders, each by more than any stated margin, and it's otherwise too close to tell if one is within that margin. Signs are counted likewise. A percentage is null where the mean size is within the margin. Agreement between methods doesn't show that they're right.", "quantities": [{"quantity": "adsorption energy, in eV", "methods_and_checks": ["Plane-wave PAW DFT, with one adsorbate in a periodic slab's cell. A learned potential proposed the poses, r²SCAN+rVV10 relaxed the best, and the other functionals took its lowest structure, which they relaxed again on metals and left as it was elsewhere, so another form may be lower in them. Each value is for the lowest structure found in which the adsorbate stays whole, counted from the clean slab and the free adsorbate, and is negative for binding. A member that reacted in every start, or in effect in its lowest structure, is missing. Reactions weren't searched for and no barrier was calculated, so a member with no remark on a lower product may be only metastable too. Members can also differ in their cell, as each one's coverage shows, and unlike surfaces in their slab's thickness and in how fully they're ended."], "members": [{"member": "bare MgO(100)", "note": "0.7 per nm²; B bonded to the surface's O at 1.46 Å; its class is unchecked against measurements", "r²SCAN+rVV10": -2.31, "rev-vdW-DF2": -1.95, "RPBE-D3": -1.8, "HSE06-D3": -2.29, "ωB97M-V": -2.25}, {"member": "bare α-Al₂O₃(0001)", "note": "0.7 per nm²; F bonded to the surface's Al at 1.76 Å, with 1 B–F bond much stretched; its class is unchecked against measurements; its own record has a doubt", "r²SCAN+rVV10": -1.79, "rev-vdW-DF2": -1.55, "RPBE-D3": -1.36, "HSE06-D3": -1.63, "ωB97M-V": -1.74}, {"member": "bare α-quartz SiO₂(0001), closed by siloxane bridges", "note": "0.7 per nm²; no bond to the surface; its class is unchecked against measurements", "r²SCAN+rVV10": -0.31, "rev-vdW-DF2": -0.22, "RPBE-D3": -0.18, "HSE06-D3": -0.24, "ωB97M-V": -0.29}, {"member": "bare anatase TiO₂(101)", "note": "0.9 per nm²; F bonded to the surface's Ti at 2.03 Å; its class is unchecked against measurements", "r²SCAN+rVV10": -1.16, "rev-vdW-DF2": -0.91, "RPBE-D3": -0.66, "HSE06-D3": -1.12, "ωB97M-V": -1.11}, {"member": "bare Cu₂O(111)", "note": "0.8 per nm²; B bonded to the surface's O at 1.51 Å; counted from another form of the clean slab, 0.12 eV below its first in r²SCAN+rVV10; its class is unchecked against measurements", "r²SCAN+rVV10": -1.33, "rev-vdW-DF2": -1.01, "RPBE-D3": -0.92, "HSE06-D3": -1.42, "ωB97M-V": -1.59}, {"member": "bare wurtzite ZnO(10-10)", "note": "0.7 per nm²; B bonded to the surface's O at 1.49 Å; its class is unchecked against measurements", "r²SCAN+rVV10": -1.9, "rev-vdW-DF2": -1.57, "RPBE-D3": -1.49, "HSE06-D3": -1.85, "ωB97M-V": -1.96}, {"member": "bare β-Ga₂O₃(010)", "note": "0.7 per nm²; B bonded to the surface's O at 1.44 Å; counted from a metastable form of the clean slab; its class is unchecked against measurements", "r²SCAN+rVV10": -2.54, "rev-vdW-DF2": -2.06, "RPBE-D3": -1.72, "HSE06-D3": -2.38, "ωB97M-V": -2.53}, {"member": "bare bixbyite Y₂O₃(111)", "note": "0.5 per nm²; F bonded to the surface's Y at 2.36 Å; its class is unchecked against measurements", "r²SCAN+rVV10": -2.94, "rev-vdW-DF2": -2.62, "RPBE-D3": -2.35, "HSE06-D3": -2.93, "ωB97M-V": -2.97}, {"member": "bare monoclinic ZrO₂(-111)", "note": "0.8 per nm²; B bonded to the surface's O at 1.41 Å; its class is unchecked against measurements", "r²SCAN+rVV10": -2.48, "rev-vdW-DF2": -2.1, "RPBE-D3": -1.7, "HSE06-D3": -2.37, "ωB97M-V": -2.54}, {"member": "bare bixbyite In₂O₃(111)", "note": "0.6 per nm²; B bonded to the surface's O at 1.46 Å; its class is unchecked against measurements", "r²SCAN+rVV10": -2.08, "rev-vdW-DF2": -1.65, "RPBE-D3": -1.37, "HSE06-D3": -2.03, "ωB97M-V": -2.14}, {"member": "bare rutile SnO₂(110)", "note": "0.8 per nm²; B bonded to the surface's O at 1.53 Å; the search also met a lower product of a reaction, at -2.27 eV in r²SCAN+rVV10; its class is unchecked against measurements", "r²SCAN+rVV10": -1.07, "rev-vdW-DF2": -0.63, "RPBE-D3": -0.26, "HSE06-D3": -0.85, "ωB97M-V": -1.05}, {"member": "bare hexagonal La₂O₃(0001)", "note": "0.8 per nm²; B bonded to the surface's O at 1.43 Å; its class is unchecked against measurements", "r²SCAN+rVV10": -2.63, "rev-vdW-DF2": -2.29, "RPBE-D3": -1.92, "HSE06-D3": -2.68, "ωB97M-V": -2.64}, {"member": "bare monoclinic HfO₂(-111)", "note": "0.8 per nm²; B bonded to the surface's O at 1.41 Å; its class is unchecked against measurements", "r²SCAN+rVV10": -2.56, "rev-vdW-DF2": -2.15, "RPBE-D3": -1.76, "HSE06-D3": -2.43, "ωB97M-V": -2.62}], "agreement": {"margin": 0.05, "all methods": {"on_each_member's_sign": {"agree": 13, "disagree": 0}, "on_each_pair's_order": {"agree": 68, "disagree": 3, "too_close_to_tell": 7}}, "rev-vdW-DF2 against r²SCAN+rVV10": {"on_each_member's_sign": {"agree": 13, "disagree": 0}, "on_each_pair's_order": {"agree": 74, "disagree": 0, "too_close_to_tell": 4}, "mean_difference": 0.338, "mean_absolute_difference_as_percent_of_the_mean_size": 17.5, "mean_absolute_difference_in_changes_between_members_as_percent_of_their_mean_size": 12.9}, "RPBE-D3 against r²SCAN+rVV10": {"on_each_member's_sign": {"agree": 13, "disagree": 0}, "on_each_pair's_order": {"agree": 71, "disagree": 3, "too_close_to_tell": 4}, "mean_difference": 0.585, "mean_absolute_difference_as_percent_of_the_mean_size": 30.3, "mean_absolute_difference_in_changes_between_members_as_percent_of_their_mean_size": 27.1}, "HSE06-D3 against r²SCAN+rVV10": {"on_each_member's_sign": {"agree": 13, "disagree": 0}, "on_each_pair's_order": {"agree": 76, "disagree": 0, "too_close_to_tell": 2}, "mean_difference": 0.0677, "mean_absolute_difference_as_percent_of_the_mean_size": 4.6, "mean_absolute_difference_in_changes_between_members_as_percent_of_their_mean_size": 11.6}, "ωB97M-V against r²SCAN+rVV10": {"on_each_member's_sign": {"agree": 13, "disagree": 0}, "on_each_pair's_order": {"agree": 75, "disagree": 0, "too_close_to_tell": 3}, "mean_difference": -0.0254, "mean_absolute_difference_as_percent_of_the_mean_size": 3.0, "mean_absolute_difference_in_changes_between_members_as_percent_of_their_mean_size": 9.7}}}]}